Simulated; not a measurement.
{"series": "Local modes of C_O–Ca_Zr in monoclinic ZrO₂, by charge", "what_changes": "the charge", "about": "These values are gathered from the members' own records, and the series may have further members that aren't given here. A pair of members is compared in the methods that have both. The methods disagree on it if two put it in opposite orders, each by more than any stated margin, and it's otherwise too close to tell if one is within that margin. Signs are counted likewise. A percentage is null where the mean size is within the margin. Agreement between methods doesn't show that they're right.", "quantities": [{"quantity": "the harmonic wavenumber of the highest local vibrational mode of the defect's light atoms and their neighbours, in cm⁻¹", "methods_and_checks": ["Plane-wave PAW DFT in VASP, by finite displacements, in cells of 64 to 224 sites. Each method relaxes the defect itself, on one fixed lattice. A mode counts as local only outside the host's phonon bands, so a defect with none may still vibrate faster than one whose mode lies in a gap between them. Another method's value is for the mode that is highest in r²SCAN, though it may not be that method's own highest. It's r²SCAN's value times their ratio, which may be from a smaller cell or fewer k-points. A small v is a vacancy. For modes of heavier atoms, r²SCAN passed a check against 45 measured lines in semiconductors, with none in an oxide. It found no mode for one. Its harmonic values of the rest were 2.0% off on average and 9% at worst, and its changes between defects in one host were 8% off, with the right sign in 269 of the 270 that were over 3%. HSE06 was about 2% off, and PBEsol and RPBE 3 to 4% too low."], "members": [{"member": "-2", "note": "In r²SCAN no such mode was found."}, {"member": "-1", "note": "In r²SCAN it lies 14% above the host's phonon bands. The light atom with the largest share is C (67%), which is nearest to O at 1.44 Å and Zr at 2.17 Å.", "r²SCAN": 922.0, "HSE06": 957.0, "PBEsol": 957.0, "RPBE": 918.0}, {"member": "+4", "note": "In r²SCAN it lies 91% above the host's phonon bands. The light atom with the largest share is C (72%), which is nearest to O at 1.27 Å and O at 1.29 Å.", "r²SCAN": 1540.0, "HSE06": 1590.0, "PBEsol": 1520.0, "RPBE": 1505.0}], "agreement": {"margin": 10.0, "all methods": {"on_each_member's_sign": {"agree": 2, "disagree": 0}, "on_each_pair's_order": {"agree": 1, "disagree": 0}}, "HSE06 against r²SCAN": {"on_each_member's_sign": {"agree": 2, "disagree": 0}, "on_each_pair's_order": {"agree": 1, "disagree": 0}, "mean_difference": 42.5, "mean_absolute_difference_as_percent_of_the_mean_size": 3.5, "mean_absolute_difference_in_changes_between_members_as_percent_of_their_mean_size": 2.4}, "PBEsol against r²SCAN": {"on_each_member's_sign": {"agree": 2, "disagree": 0}, "on_each_pair's_order": {"agree": 1, "disagree": 0}, "mean_difference": 7.5, "mean_absolute_difference_as_percent_of_the_mean_size": 2.2, "mean_absolute_difference_in_changes_between_members_as_percent_of_their_mean_size": 8.9}, "RPBE against r²SCAN": {"on_each_member's_sign": {"agree": 2, "disagree": 0}, "on_each_pair's_order": {"agree": 1, "disagree": 0}, "mean_difference": -19.5, "mean_absolute_difference_as_percent_of_the_mean_size": 1.6, "mean_absolute_difference_in_changes_between_members_as_percent_of_their_mean_size": 5.0}}}]}